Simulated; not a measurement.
{"formula": "PbTcO4Cl", "space_group": "Pmn2_1", "property": "effective masses", "method": {"name": "r²SCAN without spin–orbit coupling or phonons, as the bare bands' conductivity masses, averaged over each edge's carriers at 300 K", "program": "The DFT code and BoltzTraP2 26.3.1"}, "notes": ["A carrier's mass is the harmonic mean over directions.", "The distance to the next band is the least at one k-point, among the states within 0.1 eV of the edge.", "Spin–orbit coupling on its heavy atoms can change the masses markedly.", "Coordinates of k are in the reciprocal axes of the conventional cell.", "The remaining notes are on the crystal's structure and ground state.", "The gap in r²SCAN is typically 20 to 30% too narrow, by our tests."], "caution": "Some of these results are doubtful; see the notes after them.", "structure": {"cell": {"a": 5.666, "b": 9.381, "c": 4.554}, "sites": [["Pb", "2a", 0, 0.1781, 0], ["Tc", "2a", 0, 0.6291, 0.0085], ["O", "2a", 0, 0.4558, 0.8907], ["O", "2a", 0, 0.628, 0.3803], ["O", "4b", 0.2489, 0.2816, 0.3973], ["Cl", "2a", 0, 0.9639, 0.4367]], "relaxed_in": "r²SCAN", "starting_structure": "a guess, made by putting other elements into another crystal's structure, and relaxing or resizing it with learned potentials"}, "values": {"electron_mass_mₑ": 4.6, "electron_masses_by_direction_mₑ": {"along c": 3.2, "along a": 5.7, "along b": 6.3}, "electron_density_of_states_mass_mₑ": 9.4, "effective_density_of_conduction_states_at_300_K_per_cm3": 7.3e+20, "conduction_bottom_at": "near k = (0.33, 0, 0.5)", "distance_to_the_next_conduction_band_eV": 0.0, "hole_mass_mₑ": 3.2, "hole_masses_by_direction_mₑ": {"along b": 1.5, "along a": 4.9, "along c": 12}, "hole_density_of_states_mass_mₑ": 4.2, "effective_density_of_valence_states_at_300_K_per_cm3": 2.1e+20, "valence_top_at": "Γ", "distance_to_the_next_valence_band_eV": 0.11}, "ground_state": {"method": "r²SCAN", "program": "dft", "energy_above_hull_meV_per_atom": 0, "magnetic_order": "none"}, "notes_on_the_results": {"notes": ["Two bands meet at the conduction bottom, to within 5 meV."], "on_the_method": {"known_error": "We have no test on bands as narrow as its electrons' and holes', whose masses depend strongly on the functional, and whose real carriers often hop as small polarons."}}, "run_times": {"this_property": ["r²SCAN single point with band energies, 2 runs (14 atoms, 48 k-points): 12 s (bands at 1 k-point) and 31 s (bands at 54 k-points) on 4 vCPUs (Intel Xeon).", "r²SCAN single point with band energies, 4 runs (14 atoms, 48 k-points): from 13 s (bands at 278 k-points) to 17 s (bands at 158 k-points) on 16 vCPUs, summing to 57 s.", "BoltzTraP2, band interpolation and Boltzmann transport (14 atoms, 8 bands, 450 irreducible k-points): 7 s on 4 vCPUs (AMD EPYC).", "Together these used 19 vCPU-minutes."]}}